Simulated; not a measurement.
{"property": "how strain changes a point defect's energies", "host": "rutile SnO2", "formula": "SnO2", "defect": "Nb on a site of Sn paired with a vacancy of Sn", "symbol": "Nb_Sn–v_Sn", "method": "Plane-wave PAW DFT, in a supercell of 120 sites with one k-point away from Γ, Gaussian smearing of 0.01 eV and no symmetry, at 0 K and without vibrations, dispersion or spin–orbit coupling. Each charge starts from its own lowest site, structure and spin, which a search of many sites, rebonded shapes and random moves had found in r²SCAN and HSE06, without strain and with an older build. HSE06 relaxed the atoms to 0.005 eV/Å without strain, and to 0.01 at each strain of the series. DD-r²SCAN and r²SCAN each moved the atoms again, without strain. Each method has its own lattice and elastic constants, and its cutoff's middle is 510 eV in HSE06, 570 eV in DD-r²SCAN and 570 eV in r²SCAN. DD-r²SCAN is a dielectric-dependent global hybrid on r²SCAN, whose 24.3% of exact exchange is the inverse of r²SCAN's optical permittivity. G₀W₀ gives only the slope of the host's gap, on r²SCAN's orbitals and lattice and among 4×4×4 k-points, and warned that its gap or screening isn't converged. Each relaxed cell was searched for lower electronic states, with an open shell's net spin held. A strained one starts from the unstrained structure and magnetic order, so another form may come lower under strain. Dipoles come from the stress less the perfect supercell's, averaged over the defect's own symmetry. Charged formation energies have Kumagai and Oba's correction, with r²SCAN's static permittivity and its slope in the strain. Their dipoles take the band edge's own slope, in place of the program's estimated offset.", "known_error": "Against measurements, and as a share of their mean size, HSE06 missed the volumes of 12 dopants in Si, Ge, GaAs and diamond by 20% on average, the pressure shifts of 16 levels in Si, Ge, GaAs and InP by 19%, and the traceless dipoles of 6 defects in Si and diamond by 26%, with every clear sign right. Most of those levels' shifts are largely the band's own. No other host was checked, and so no oxide or nitride.", "definitions": "Strain and stress are positive in tension. The conventional cell's a lies along x and its b in the plane of x and y, and tensors are listed as xx, yy, zz, yz, xz and xy. The elastic dipole is minus the formation energy's slope in the strain, with the atoms' chemical potentials fixed. The relaxation volume is that energy's slope in the pressure, where 1 Å³ is 6.24 meV/GPa. It's the crystal's change of volume at a fixed number of sites. An atom's listed neighbours are only its nearest, and may leave out bonds that are over about a tenth longer. So these volumes and the series leave out the new site that a vacancy's atom may take elsewhere, which its formation volume and enthalpy would include. A charged defect's values depend on where its electrons go, and have the Fermi level tied to the valence band's top unless they name the conduction band. Where a strain splits either edge, dipoles and slopes take its mean, while the series takes the highest valence state and the lowest conduction one. Under biaxial strain the crystal is a film on the named plane with a free face, and under uniaxial stress a bar along the named direction with free sides, both by linear elasticity. Slopes are for the printed orientation under each equivalent plane or direction. The series takes at each sign the one that lowers the energy most, as if the defect could turn. Each charge is oriented and turned by itself, so the difference of two charges' printed slopes needn't be a level's. The values hold only for the printed form and its copies under the host's symmetry. Any form on an unlike site or along an unlike bond wasn't strained, though it can lie close in energy and have slopes of the other sign.", "notes": ["By the search it can also take the charge 0 and +1, at which it wasn't strained.", "All the methods share a supercell and k-point that needn't have the host's symmetry. Where an unpaired electron has nearly equal orbitals to choose from, that can pick one or turn the dipole."], "host_crystal": {"space_group": "P4_2/mnm", "a_b_c_Å": {"HSE06": [4.755, 4.755, 3.188], "DD-r²SCAN": [4.721, 4.721, 3.172], "r²SCAN": [4.76, 4.76, 3.201]}, "volume_per_atom_Å3": {"HSE06": 12.01, "DD-r²SCAN": 11.78, "r²SCAN": 12.08}, "bulk_modulus_GPa": {"HSE06": 206, "DD-r²SCAN": 227, "r²SCAN": 203}, "elastic_constants_in_HSE06_GPa": {"C11": 259, "C12": 173, "C13": 155, "C33": 454, "C44": 101, "C66": 206}, "band_gap_eV": {"HSE06": 2.94, "DD-r²SCAN": 4.32, "r²SCAN": 1.78}, "gap_under_pressure_meV_per_GPa": {"HSE06": 55.0, "DD-r²SCAN": 53.7, "r²SCAN": 53.5, "G₀W₀": 69.0}, "dipole_to_add_per_unit_charge_for_the_conduction_band_in_HSE06_eV": [10.5, 10.5, 15.2, 0.0, 0.0, 0.0]}, "states": [{"charge": -2, "net_spin_μB": 1, "structure_in_HSE06": {"point_group_within_0.04_Å": "1", "in_words": "One Nb has 2 O at 1.80 to 1.81 Å and 4 O at 2.04 to 2.17 Å, and lies 0.19 Å from a site of Sn, which in the perfect crystal has 6 neighbours at a mean 2.06 Å. A site of Sn, which in the perfect crystal has 6 neighbours at a mean 2.06 Å, is empty, with 6 O at 2.12 to 2.33 Å from its middle. The host's other largest moves are O by 0.30 Å. The largest moments, in μB, are 0.86 on O.", "nearest_atoms_Å": ["Nb 0.00 0.00 1.50", "O 0.98 -0.99 0.36", "O -0.98 0.99 0.36", "O -1.44 -1.44 1.69", "O 1.45 1.43 1.69", "O 1.53 1.47 -1.50", "O -1.49 -1.51 -1.48", "O -0.91 0.91 3.24", "O 0.91 -0.91 3.24", "O -0.96 0.99 -3.21", "O 0.84 -1.15 -3.27"]}, "Bader_charges_and_volumes_in_HSE06": "Nb +2.93 e and 9.0 Å³; the perfect host's O -1.32 e and 13.1 Å³; the perfect host's Sn +2.64 e and 9.8 Å³", "elastic_dipole_eV": {"HSE06": [10.7, 9.6, 2.6, -2.0, 1.3, -3.1], "DD-r²SCAN": [11.3, 10.2, 2.2, -2.1, 1.3, -3.9], "r²SCAN": [9.7, 8.5, 1.7, -2.0, 1.1, -2.6]}, "relaxation_volume_Å3": {"HSE06": 6.9, "DD-r²SCAN": 6.5, "r²SCAN": 6.1}, "relaxation_volume_with_the_Fermi_level_at_the_conduction_band_Å3": {"HSE06": -10.7, "DD-r²SCAN": -10.7, "r²SCAN": -11.0}, "slopes_of_the_formation_energy": {"meV_per_%_of_biaxial_strain": {"(0 0 1)": {"HSE06": -185, "DD-r²SCAN": -200, "r²SCAN": -170}}, "meV_per_%_of_strain_under_uniaxial_stress": {"[1 0 0]": {"HSE06": -47, "DD-r²SCAN": -49, "r²SCAN": -44}, "[0 1 0]": {"HSE06": -31, "DD-r²SCAN": -31, "r²SCAN": -24}}}}, {"charge": -3, "net_spin_μB": 0, "structure_in_HSE06": {"point_group_within_0.1_Å": "mm2", "in_words": "One Nb has 2 O at 1.80 Å and 4 O at 2.05 to 2.16 Å, and lies 0.17 Å from a site of Sn, which in the perfect crystal has 6 neighbours at a mean 2.06 Å. A site of Sn, which in the perfect crystal has 6 neighbours at a mean 2.06 Å, is empty, with 6 O at 2.13 to 2.34 Å from its middle. The host's other largest moves are O by 0.30 Å and O by 0.30 Å.", "nearest_atoms_Å": ["Nb 0.00 0.00 -1.51", "O -0.98 0.99 -0.37", "O 0.98 -0.99 -0.37", "O -1.45 -1.44 -1.69", "O 1.45 1.44 -1.69", "O 1.51 1.50 1.48", "O -1.51 -1.50 1.48", "O 0.91 -0.91 -3.25", "O -0.90 0.91 -3.25", "O 0.98 -0.99 3.24", "O -0.98 0.99 3.24"]}, "Bader_charges_and_volumes_in_HSE06": "Nb +2.92 e and 9.0 Å³", "elastic_dipole_eV": {"HSE06": [11.4, 11.4, 5.4, 0.0, 0.0, -0.5], "DD-r²SCAN": [12.1, 12.1, 5.2, 0.0, 0.0, -1.1], "r²SCAN": [10.9, 10.9, 4.4, 0.0, 0.0, -0.8]}, "relaxation_volume_Å3": {"HSE06": 8.1, "DD-r²SCAN": 7.7, "r²SCAN": 7.7}, "relaxation_volume_with_the_Fermi_level_at_the_conduction_band_Å3": {"HSE06": -18.3, "DD-r²SCAN": -18.2, "r²SCAN": -18.0}, "slopes_of_the_formation_energy": {"meV_per_%_of_biaxial_strain": {"(0 0 1)": {"HSE06": -192, "DD-r²SCAN": -206, "r²SCAN": -188}}, "meV_per_%_of_strain_under_uniaxial_stress": {"[1 0 0], [0 1 0]": {"HSE06": -40, "DD-r²SCAN": -41, "r²SCAN": -38}}}}], "levels": [{"transition": "(-2/-3)", "above_the_valence_band_eV": {"HSE06": 2.1, "DD-r²SCAN": 2.82, "r²SCAN": 1.23}, "growth_of_its_distance_from_the_valence_band_meV_per_GPa": {"HSE06": 7, "DD-r²SCAN": 7, "r²SCAN": 10}, "growth_of_its_distance_from_the_conduction_band_meV_per_GPa": {"HSE06": 48, "DD-r²SCAN": 47, "r²SCAN": 44}}], "agreement_of_the_methods": "Each of the defect's volumes and slopes has 3 methods. Of the 11 that aren't close to zero, they agree on every sign, and their range is a median 9% of the largest size. They agree on the order of the charges' volumes.", "series_in_HSE06": {"hydrostatic_pressure": {"volume_change_%": [-1.5, 0.0, 1.5], "pressure_GPa": [3.22, 0.0, -2.96], "band_gap_eV": [3.117, 2.944, 2.778], "charge_-2": {"change_in_formation_energy_meV": [121, 0, -144], "mean_distance_from_Nb_to_its_2_nearest_O_Å": [1.801, 1.804, 1.806], "mean_distance_from_an_empty_site_of_Sn_to_its_neighbours_Å": [2.196, 2.227, 2.257]}, "charge_-3": {"change_in_formation_energy_meV": [143, 0, -166], "mean_distance_from_Nb_to_its_2_nearest_O_Å": [1.8, 1.803, 1.805], "mean_distance_from_an_empty_site_of_Sn_to_its_neighbours_Å": [2.201, 2.231, 2.261]}, "(-2/-3)_above_the_valence_band_eV": [2.119, 2.097, 2.075]}, "biaxial_strain_on_(0 0 1)": {"strain_%": [-2.0, -1.0, 0.0, 1.0, 2.0], "stress_GPa": [-6.99, -3.38, 0.0, 3.14, 6.02], "volume_change_per_unit_strain": 1.32, "band_gap_eV": [3.184, 3.058, 2.944, 2.844, 2.76], "rise_of_the_valence_top_beyond_its_mean_slope_meV": [-8, -2, 0, -2, -9], "charge_-2": {"change_in_formation_energy_meV": [324, 176, 0, -195, -403], "mean_distance_from_Nb_to_its_2_nearest_O_Å": [1.802, 1.803, 1.804, 1.804, 1.805], "mean_distance_from_an_empty_site_of_Sn_to_its_neighbours_Å": [2.186, 2.207, 2.227, 2.245, 2.262]}, "charge_-3": {"change_in_formation_energy_meV": [348, 184, 0, -201, -414], "mean_distance_from_Nb_to_its_2_nearest_O_Å": [1.801, 1.802, 1.803, 1.804, 1.805], "mean_distance_from_an_empty_site_of_Sn_to_its_neighbours_Å": [2.19, 2.212, 2.231, 2.251, 2.268]}, "(-2/-3)_above_the_valence_band_eV": [2.121, 2.105, 2.097, 2.091, 2.086]}, "uniaxial_stress_along_[1 0 0]_unless_another_is_named": {"strain_%": [-1.0, 0.0, 1.0], "stress_GPa": [-1.34, 0.0, 1.36], "volume_change_per_unit_strain": 0.27, "band_gap_eV": [2.968, 2.944, 2.923], "charge_-2": {"direction": ["[0 1 0]", null, "[1 0 0]"], "change_in_formation_energy_meV": [33, 0, -45], "mean_distance_from_Nb_to_its_2_nearest_O_Å": [1.803, 1.804, 1.804], "mean_distance_from_an_empty_site_of_Sn_to_its_neighbours_Å": [2.224, 2.227, 2.231]}, "charge_-3": {"change_in_formation_energy_meV": [45, 0, -36], "mean_distance_from_Nb_to_its_2_nearest_O_Å": [1.803, 1.803, 1.803], "mean_distance_from_an_empty_site_of_Sn_to_its_neighbours_Å": [2.227, 2.231, 2.236]}, "(-2/-3)_above_the_valence_band_eV": [2.109, 2.097, 2.105]}}, "run_times": ["HSE06 relaxation and search for lower states of the perfect supercell, in the DFT code (120 atoms): 27 s on one H200.", "HSE06 relaxation and search for lower states, in the DFT code, 2 runs (119 atoms): 25 to 38 s each on one H100.", "HSE06 relaxations and searches for lower states under strain of the perfect supercell, in the DFT code, 3 runs (120 atoms): 38 to 43 s each on one H200.", "HSE06 relaxations and searches for lower states under strain of the perfect supercell, in the DFT code (120 atoms): 67 s on one H100.", "HSE06 relaxations and searches for lower states under strain, in the DFT code, 2 runs (119 atoms): 146 to 230 s each on one H100.", "DD-r²SCAN relaxation and search for lower states of the perfect supercell, in the DFT code (120 atoms): 31 s on one H200.", "DD-r²SCAN relaxation and search for lower states, in the DFT code, 2 runs (119 atoms): 34 to 46 s each on one H100.", "r²SCAN relaxation and search for lower states of the perfect supercell, in the DFT code (120 atoms): 69 s on 8 vCPUs (AMD EPYC).", "r²SCAN relaxation and search for lower states, in the DFT code, 2 runs (119 atoms): 165 to 276 s each on 8 vCPUs (AMD EPYC 9755)."]}